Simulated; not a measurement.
{"formula": "Y3Cu4In7", "space_group": "C2/m", "property": "orbital make-up of the electronic states", "method": {"name": "r²SCAN, with Löwdin's projections of the states", "program": "our DFT code", "known_error": "In our tests on 61 crystals, our DFT code and VASP agreed within 0.05 eV on a centre and 1 point on a share nine times in ten, but another choice of orbitals often changes a share by 10 to 60% of itself, and typically moves a centre by 0.1 eV, or by 0.3 for an early metal's d and 0.7 for a metal's p."}, "notes": ["Our DFT code projects the states on free atoms' orbitals, made orthogonal by Löwdin's method, and our own script averages over energy, so counts and shares are approximate.", "A shell's centre is the mean energy of the middle 80% of its filled states, over all its element's atoms, and its marks are the means around their 10% and 90% points. Its count includes its share of the bonds, so a formally empty shell has one too.", "Energies are from the Fermi level, and states are counted down to −12 eV, or −17 for Y 4d, In 5s and In 5p. A shell may have gaps between its marks, so its centre is a mean and needn't be a level. Weight in a distant band can pull a mark far out, and the centre too.", "Densities of states are of both spins, and are converged to about 5%, except beside narrow peaks and in dips. Those at the Fermi level are averaged over about 0.1 eV, so beside a steep edge they take in its tail.", "The rest of the states lies in shells that aren't named, such as most elements' outer s, or in no orbital, as between the atoms. Most metals' empty p shells aren't projected on, so their neighbours' counts and shares take in part of that weight.", "The d shell of Y is wide enough to take in part of the neighbours' states, so its weight in the filled states and at the Fermi level can be too high.", "These states are calculated without spin–orbit coupling, which would split In 5p."], "structure": {"cell": {"a": 16.519, "b": 4.431, "c": 10.25, "beta": 128.31}, "sites": [["Y", "2a", 0, 0, 0], ["Y", "4i", 0.3061, 0, 0.3212], ["Cu", "4i", 0.3456, 0, 0.7044], ["Cu", "4i", 0.5021, 0, 0.3022], ["In", "2c", 0, 0, 0.5], ["In", "4i", 0.1399, 0, 0.858], ["In", "4i", 0.1427, 0, 0.4111], ["In", "4i", 0.3515, 0, 0.9595]], "relaxed_in": "r²SCAN", "starting_structure": "a guess, made by putting other elements into another crystal's structure, and relaxing or resizing it with learned potentials"}, "values": {"filled_shells": {"Y 4d": {"electrons_per_atom": 2.1, "centre_eV": -2.14, "lower_mark_eV": -6.1, "upper_mark_eV": -0.3}, "Cu 3d": {"electrons_per_atom": 9.7, "centre_eV": -3.05, "lower_mark_eV": -3.7, "upper_mark_eV": -2.3}, "In 5s": {"electrons_per_atom": 1.1, "centre_eV": -6.03, "lower_mark_eV": -8.8, "upper_mark_eV": -2.0}, "In 5p": {"electrons_per_atom": 2.4, "centre_eV": -2.96, "lower_mark_eV": -7.0, "upper_mark_eV": -0.6}}, "states_at_the_fermi_level_per_eV_per_atom": 0.31, "mean_states_per_eV_per_atom_in_ranges_from_the_fermi_level": {"−1.5 to 0 eV": 0.49, "−0.3 to 0 eV": 0.33, "0 to 0.3 eV": 0.33, "0 to 1.5 eV": 0.34}, "shares_at_the_fermi_level_percent": {"Y 4d": 45, "In 5p": 35, "Cu 3d": 7, "In 5s": 5, "the rest": 8}, "states_at_the_fermi_level_per_eV_per_atom_of_its_element": {"Y 4d": 0.64, "Cu 3d": 0.077, "In 5s": 0.028, "In 5p": 0.22}}, "ground_state": {"method": "r²SCAN", "program": "our DFT code", "energy_above_hull_meV_per_atom": 68, "magnetic_order": "none"}, "notes_on_the_results": {"notes": ["Within 1.5 eV of the Fermi level the density of states, per eV and atom and averaged over about 0.1 eV, is highest (0.60) at −0.85 eV. Within 1.5 eV of the Fermi level it is lowest (0.30) at +1.30 eV."]}, "run_times": {"this_property": ["Our DFT code, r²SCAN single point with density of states (14 atoms, 9×9×9 k-mesh, 16×16×16 k-mesh for the density of states): 2.7 min on 16 vCPUs (AMD EPYC)."]}}